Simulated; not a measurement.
{"series": "Slip in C11b WSi2", "what_changes": "the fault or slip", "about": "These values are gathered from the members' own records, and the series may have further members that aren't given here. A pair of members is compared in the methods that have both. The methods disagree on it if two put it in opposite orders, each by more than any stated margin, and it's otherwise too close to tell if one is within that margin. Signs are counted likewise. A percentage is null where the mean size is within the margin. Agreement between methods doesn't show that they're right.", "quantities": [{"quantity": "the highest energy on the straight path, in mJ/m²", "methods_and_checks": ["r²SCAN relaxed a member in the DFT code, with plane waves and PAW, and any other functional is a single point on that structure, scaled to its own volume but for HSE06 and TASK. The energy of slip hasn't been checked against measurements."], "members": [{"member": "slip by 1/2[1 -1 1] on (1 1 0)", "r2SCAN": 2585.0, "PBEsol": 2388.0, "RPBE": 2203.0, "LDA": 2430.0}, {"member": "slip by [1 0 0] on (0 0 1)", "r2SCAN": 3447.0, "PBEsol": 3389.0, "RPBE": 3066.0, "LDA": 3416.0}, {"member": "slip by [1 0 0] on (0 1 0)", "r2SCAN": 2384.0, "PBEsol": 2479.0, "RPBE": 2184.0, "LDA": 2488.0}, {"member": "slip by [1 0 0] on (0 1 1)", "r2SCAN": 2138.0, "PBEsol": 2174.0, "RPBE": 1922.0, "LDA": 2170.0}, {"member": "slip by [1 0 0] on (0 1 3)", "r2SCAN": 3319.0, "PBEsol": 3149.0, "RPBE": 2877.0, "LDA": 3192.0}], "agreement": {"margin": 5.0, "all methods": {"on_each_member's_sign": {"agree": 5, "disagree": 0}, "on_each_pair's_order": {"agree": 9, "disagree": 1}}, "PBEsol against r2SCAN": {"on_each_member's_sign": {"agree": 5, "disagree": 0}, "on_each_pair's_order": {"agree": 9, "disagree": 1}, "mean_difference": -58.8, "mean_absolute_difference_as_percent_of_the_mean_size": 4.0, "mean_absolute_difference_in_changes_between_members_as_percent_of_their_mean_size": 22.2}, "RPBE against r2SCAN": {"on_each_member's_sign": {"agree": 5, "disagree": 0}, "on_each_pair's_order": {"agree": 10, "disagree": 0}, "mean_difference": -324.0, "mean_absolute_difference_as_percent_of_the_mean_size": 11.7, "mean_absolute_difference_in_changes_between_members_as_percent_of_their_mean_size": 18.3}, "LDA against r2SCAN": {"on_each_member's_sign": {"agree": 5, "disagree": 0}, "on_each_pair's_order": {"agree": 9, "disagree": 1}, "mean_difference": -35.4, "mean_absolute_difference_as_percent_of_the_mean_size": 3.2, "mean_absolute_difference_in_changes_between_members_as_percent_of_their_mean_size": 19.1}}}]}